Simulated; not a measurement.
{"material": "Pnnm OsSb₂(110) on F-43m AlAs(110)", "family": "junctions of semiconductors and insulators", "design": {"substrate": "AlAs", "film": "OsSb2", "fit": 1}, "method": "One abrupt interface between two stoichiometric slabs in vacuum, at 0 K, with the film strained to the substrate. Indices are on the axes of each space group's standard setting. Each crystal was relaxed beforehand in r²SCAN+rVV10 in VASP. The learned potential PET-MAD ranked its faces and endings, and with D3 chose the arrangement, and but for magnetic metals and some other magnets set the film's thinning and inner displacements and each slab's far face, which DFT holds as they are. r²SCAN+rVV10 in our DFT code (PAW, 480 eV, dipole correction) relaxed up to 6 Å on each side of the interface, and the same atoms of each slab alone, for up to three pairs of endings. The values are those of the pair with the highest work of separation less the cost of its two cuts, which is the potential's less what the bare slabs gain in DFT. Band edges are those of the unstrained bulk crystals in HSE06, plus any spin–orbit shift from r²SCAN in VASP, lined up by the atoms' potentials in each slab's middle, and followed to the interface along any field there.", "check_against_measurements": {"summary": "The valence offsets were compared with published measurements on 103 pairs, whatever face was measured, and the conduction offsets on 40, many of them derived from measured gaps. They were 0.91 and 0.93 eV off (root mean square). Half of the valence offsets were within 0.38 eV, but 19 missed by over 1 eV, and the worst by 3.9 eV. Sorted afterwards, those with a face that is said to be made neutral by a partly filled plane, or with a warning of a field, did no better than predicting no change, and those with a gap of over 6 eV were about 1.2 eV off. The work and the dipole are unchecked. About a fifth of the library was added after this comparison: most of its magnets, ordered alloys and semimetals, every crystal of over 24 atoms, and those with Pr, Nd or a noble gas.", "properties": {"valence offset": {"bar": "missed, with a mean error in a change of 0.92 eV, against a bar of 0.35 and 1.76 for predicting no change", "least_change_taken_as_resolved": "0.95 eV"}, "conduction offset": {"bar": "missed, with a mean error in a change of 0.70 eV, against a bar of 0.35 and 1.42 for predicting no change", "least_change_taken_as_resolved": "0.95 eV"}}}, "known_limit": "Our DFT code often warns that a k-mesh, which is shifted off Γ, lacks the crystal's symmetry. For 107 bulk crystals with that warning, the HSE06 gaps were within 0.1 eV of VASP's. Its effect on the slabs is untested.", "warnings": ["Nothing tests how far the two crystals would react in time, or whether this interface could be grown. Other faces, endings or oxygen contents can give very different values."], "caution": "Some of these results are doubtful; see the notes after them.", "substrate": {"formula": "AlAs", "space_group": "F-43m", "lattice_lengths_A": [5.667, 5.667, 5.667], "face": "(110)", "cells_in_the_ending": 1, "outer_planes_before_relaxing": "AlAs, AlAs at 2.0 Å", "on_the_relaxed_bare_face": "each element's outermost atom lies at a depth of 0.0 Å for As and 0.7 Å for Al", "hse06_gap_eV": 1.98, "r2scan_rvv10_gap_without_spin_orbit_coupling_eV": 1.76, "spin_orbit_coupling_included": true, "bare_ionisation_energy_eV": 5.74, "bare_electron_affinity_eV": 3.76}, "film": {"formula": "OsSb2", "space_group": "Pnnm", "lattice_lengths_A": [5.95, 6.703, 3.226], "face": "(110)", "cells_in_the_ending": 1, "outer_planes_before_relaxing": "Sb, Sb at 1.3 Å, Os₂ at 2.0 Å, Sb at 2.8 Å", "on_the_relaxed_bare_face": "each element's outermost atom lies at a depth of 0.0 Å for Sb and 1.7 Å for Os", "note": "The lattice lengths are the unstrained crystal's, and the bare levels the strained film's.", "hse06_gap_eV": 0.88, "r2scan_rvv10_gap_without_spin_orbit_coupling_eV": 0.51, "spin_orbit_coupling_included": true, "bare_ionisation_energy_eV": 5.14, "bare_electron_affinity_eV": 4.25}, "fit": "3 cells of OsSb₂(110) on 4 of AlAs(110), with [1-1-1] along [1-1-1], in 90.8 Å² and 162 atoms; the film is strained by +3.2% and +1.4% in the plane and −0.9% along its normal", "values": {"valence_offset_eV": 0.18, "conduction_offset_eV": -0.92, "work_of_separation_J_per_m2": 0.97, "shortest_distance_across_A": 2.56, "interface_dipole_eV": -0.43, "alignment": "straddling (type I), with the lower conduction edge in OsSb₂ and the higher valence edge in OsSb₂"}, "standard_errors": {}, "definitions": {"valence_offset_eV": "The film's valence edge less the substrate's.", "conduction_offset_eV": "The film's conduction edge less the substrate's.", "work_of_separation_J_per_m2": "The energy to part the interface into two relaxed slabs, with the film still strained.", "shortest_distance_across_A": "The shortest distance between an atom of the substrate and one of the film.", "interface_dipole_eV": "How far joining raises the film's levels against the substrate's, from where a common vacuum level puts them."}, "search": ["the learned potential PET-MAD, with D3's dispersion, relaxed 32 placings, and has a work of separation of 0.88 J/m² for this one", "AlAs ends, before relaxing and in one cell of its face, in AlAs, AlAs at 2.0 Å", "OsSb₂ ends, before relaxing and in one cell of its face, in Sb, Sb at 1.3 Å, Os₂ at 2.0 Å, Sb at 2.8 Å"], "other_endings": [], "bonding": "shortest distance across 2.56 Å (Sb–Al, the film's atom first); contacts within 1.17 times their covalent radii and 0.7 Å of both atoms' shortest: Sb–Al 4.4 per nm² at 2.56–2.84 Å, Sb–As 3.3 per nm² at 2.58–2.87 Å, Os–Al 1.1 per nm² at 2.59 Å, Os–As 1.1 per nm² at 2.77 Å", "structure": {"cell_A": [[8.015, 5.667, 0.0], [-8.015, 5.667, 0.0], [0.0, 0.0, 53.76]], "symbols": "Al As Al As Al As Al As Al As Al As Al As Al As Al As Al As Al As Al As Al As Al As Al As Al As Al As Al As Al As Al As Al As Al As Al As Al As Al As Al As Al As Al As Al As Al As Al As Al As Al As Al As Al As Al As Sb Sb Os Os Sb Sb Sb Sb Os Os Sb Sb Sb Sb Os Os Sb Sb Sb Sb Os Os Sb Sb Sb Sb Os Os Sb Sb Sb Sb Os Os Sb Sb Sb Sb Os Os Sb Sb Sb Sb Os Os Sb Sb Sb Sb Os Os Sb Sb Sb Sb Os Os Sb Sb Sb Sb Os Os Sb Sb Sb Sb Os Os Sb Sb Sb Sb Os Os Sb Sb Sb Sb Os Os Sb Sb Sb Sb Os Os Sb Sb", "substrate_atoms": 72, "positions_from_the_learned_potential_A": [[-4.01, 5.24, 8.02], [-2.01, 9.75, 7.35], [-2.0, 8.52, 9.47], [-4.01, 7.09, 9.58], [-4.01, 5.65, 11.58], [-2.0, 9.89, 11.54], [-2.0, 8.5, 13.57], [-4.01, 7.08, 13.57], [-4.01, 5.67, 15.57], [-2.0, 9.92, 15.57], [-2.0, 8.5, 17.57], [-4.01, 7.08, 17.57], [-3.99, 5.69, 19.68], [-1.99, 9.91, 19.52], [-2.04, 8.36, 21.41], [-4.02, 6.96, 21.84], [-3.83, 6.21, 24.47], [6.08, 4.42, 23.08], [-0.0, 10.91, 8.02], [2.0, 4.08, 7.35], [2.0, 2.85, 9.47], [-0.0, 1.43, 9.58], [0.0, 11.32, 11.58], [2.0, 4.22, 11.54], [2.0, 2.83, 13.57], [0.0, 1.42, 13.57], [0.0, 0.0, 15.57], [2.0, 4.25, 15.57], [2.0, 2.83, 17.57], [0.0, 1.42, 17.57], [-0.03, 0.07, 19.63], [2.05, 4.23, 19.59], [2.1, 2.8, 21.6], [0.02, 1.51, 21.7], [0.23, 11.17, 23.49], [1.92, 4.05, 23.73], [-0.0, 5.24, 8.02], [2.0, 9.75, 7.35], [2.0, 8.52, 9.47], [-0.0, 7.09, 9.58], [0.0, 5.65, 11.58], [2.0, 9.89, 11.54], [2.0, 8.5, 13.57], [0.0, 7.08, 13.57], [-0.0, 5.67, 15.57], [-6.01, 4.25, 15.57], [2.0, 8.5, 17.57], [0.0, 7.08, 17.57], [-0.01, 5.56, 19.46], [-6.04, 4.33, 19.55], [1.95, 8.43, 21.4], [-0.02, 6.99, 21.37], [0.04, 5.6, 23.35], [2.04, 9.49, 23.55], [4.0, 5.24, 8.02], [-2.01, 4.08, 7.35], [-2.0, 2.85, 9.47], [4.01, 7.09, 9.58], [4.01, 5.65, 11.58], [-2.0, 4.22, 11.54], [-2.0, 2.83, 13.57], [4.01, 7.08, 13.57], [4.01, 5.67, 15.57], [-2.0, 4.25, 15.57], [-2.0, 2.83, 17.57], [4.01, 7.08, 17.57], [4.05, 5.65, 19.5], [-2.02, 4.19, 19.69], [-2.0, 2.99, 21.93], [4.05, 7.22, 21.37], [3.88, 5.44, 22.9], [-1.99, 4.52, 24.12], [2.78, 5.21, 46.41], [-3.4, 4.96, 45.29], [-3.17, 2.45, 44.52], [0.75, 5.17, 44.68], [2.33, 7.39, 43.88], [1.79, 3.81, 42.61], [-2.56, 3.32, 42.2], [2.26, 7.28, 40.96], [2.42, 4.69, 40.19], [-4.26, 3.75, 40.2], [-0.08, 4.0, 39.43], [-3.25, 2.33, 38.17], [3.08, 5.62, 37.81], [-0.1, 3.95, 36.55], [-2.6, 3.25, 35.78], [1.4, 6.09, 35.79], [2.91, 8.22, 35.02], [2.41, 4.66, 33.76], [0.72, 2.29, 33.4], [2.89, 8.17, 32.14], [3.06, 5.59, 31.37], [-3.62, 4.65, 31.38], [0.55, 4.89, 30.61], [-2.66, 3.18, 29.32], [3.67, 6.42, 28.87], [0.45, 4.89, 27.64], [0.67, 2.29, 27.1], [1.84, 7.16, 27.02], [-4.61, 3.5, 26.35], [3.31, 5.89, 25.36], [0.11, 7.09, 46.41], [-6.07, 6.85, 45.29], [-5.84, 4.34, 44.52], [-1.92, 7.06, 44.68], [-0.34, 9.27, 43.88], [-0.88, 5.7, 42.61], [-5.23, 5.21, 42.2], [-0.41, 9.17, 40.96], [-0.25, 6.58, 40.19], [-6.93, 5.64, 40.2], [-2.75, 5.89, 39.43], [-5.93, 4.22, 38.17], [0.41, 7.51, 37.81], [-2.77, 5.84, 36.55], [-5.28, 5.14, 35.78], [-1.27, 7.98, 35.79], [0.23, 10.11, 35.02], [-0.27, 6.55, 33.76], [-1.95, 4.18, 33.4], [0.22, 10.06, 32.14], [0.38, 7.48, 31.37], [-6.29, 6.54, 31.38], [-2.12, 6.78, 30.61], [-5.29, 5.14, 29.34], [1.0, 8.47, 29.05], [-2.15, 6.62, 27.67], [-2.07, 3.96, 26.78], [-0.64, 8.85, 26.97], [-7.25, 5.44, 26.15], [0.48, 7.73, 24.89], [-2.56, 8.98, 46.41], [-0.73, 3.07, 45.29], [-0.5, 0.56, 44.52], [3.42, 3.28, 44.68], [5.0, 5.5, 43.88], [-3.55, 7.59, 42.61], [0.12, 1.43, 42.2], [4.93, 5.39, 40.96], [-2.92, 8.47, 40.19], [-1.58, 1.86, 40.2], [2.59, 2.11, 39.43], [-0.58, 0.44, 38.17], [-2.27, 9.4, 37.81], [2.57, 2.06, 36.55], [0.07, 1.36, 35.78], [4.08, 4.2, 35.79], [5.58, 6.34, 35.02], [-2.94, 8.44, 33.76], [-4.62, 6.07, 33.4], [5.56, 6.28, 32.14], [-2.29, 9.37, 31.37], [-0.95, 2.76, 31.38], [3.22, 3.01, 30.61], [0.06, 1.36, 29.38], [6.48, 4.61, 29.06], [3.2, 2.93, 27.73], [-4.7, 6.03, 26.89], [4.94, 4.87, 27.03], [-1.73, 1.43, 26.34], [-2.59, 8.74, 25.18]], "relaxed_positions_A": [[-4.01, 5.24, 8.02], [-2.01, 9.75, 7.35], [-2.0, 8.52, 9.47], [-4.01, 7.09, 9.58], [-4.01, 5.65, 11.58], [-2.0, 9.89, 11.54], [-2.0, 8.5, 13.57], [-4.01, 7.08, 13.57], [-4.01, 5.67, 15.57], [-2.0, 9.92, 15.57], [-2.0, 8.5, 17.57], [-4.01, 7.08, 17.57], [-3.99, 5.7, 19.69], [-1.98, 9.91, 19.52], [-2.06, 8.38, 21.43], [-4.03, 6.97, 21.86], [-3.8, 6.28, 24.5], [6.08, 4.47, 23.08], [-0.0, 10.91, 8.02], [2.0, 4.08, 7.35], [2.0, 2.85, 9.47], [-0.0, 1.43, 9.58], [0.0, 11.32, 11.58], [2.0, 4.22, 11.54], [2.0, 2.83, 13.57], [0.0, 1.42, 13.57], [0.0, 0.0, 15.57], [2.0, 4.25, 15.57], [2.0, 2.83, 17.57], [0.0, 1.42, 17.57], [-0.03, 0.07, 19.64], [2.04, 4.23, 19.59], [2.1, 2.82, 21.62], [0.03, 1.5, 21.7], [0.25, 11.19, 23.53], [1.91, 4.06, 23.74], [-0.0, 5.24, 8.02], [2.0, 9.75, 7.35], [2.0, 8.52, 9.47], [-0.0, 7.09, 9.58], [0.0, 5.65, 11.58], [2.0, 9.89, 11.54], [2.0, 8.5, 13.57], [0.0, 7.08, 13.57], [0.0, 5.67, 15.57], [-6.01, 4.25, 15.57], [2.0, 8.5, 17.57], [0.0, 7.08, 17.57], [-0.01, 5.57, 19.48], [-6.03, 4.32, 19.55], [1.95, 8.43, 21.41], [-0.03, 7.01, 21.39], [0.01, 5.58, 23.36], [2.05, 9.44, 23.62], [4.0, 5.24, 8.02], [-2.01, 4.08, 7.35], [-2.0, 2.85, 9.47], [4.01, 7.09, 9.58], [4.01, 5.65, 11.58], [-2.0, 4.22, 11.54], [-2.0, 2.83, 13.57], [4.01, 7.08, 13.57], [4.01, 5.67, 15.57], [-2.0, 4.25, 15.57], [-2.0, 2.83, 17.57], [4.01, 7.08, 17.57], [4.04, 5.64, 19.5], [-2.02, 4.2, 19.69], [-1.99, 2.99, 21.93], [4.06, 7.23, 21.36], [3.85, 5.51, 22.97], [-2.03, 4.48, 24.1], [2.76, 5.2, 46.45], [-3.42, 4.95, 45.32], [-3.18, 2.45, 44.56], [0.73, 5.17, 44.72], [2.31, 7.38, 43.91], [1.78, 3.8, 42.65], [-2.57, 3.31, 42.23], [2.24, 7.27, 40.99], [2.41, 4.69, 40.22], [-4.27, 3.75, 40.23], [-0.1, 3.99, 39.46], [-3.27, 2.32, 38.2], [3.06, 5.61, 37.84], [-0.11, 3.94, 36.58], [-2.62, 3.25, 35.82], [1.39, 6.08, 35.82], [2.89, 8.22, 35.05], [2.39, 4.66, 33.79], [0.71, 2.28, 33.43], [2.87, 8.17, 32.17], [3.04, 5.59, 31.41], [-3.64, 4.64, 31.41], [0.53, 4.89, 30.65], [-2.69, 3.17, 29.36], [3.64, 6.39, 28.89], [0.45, 4.9, 27.68], [0.68, 2.3, 27.14], [1.79, 7.17, 27.06], [-4.64, 3.48, 26.39], [3.3, 5.91, 25.44], [0.09, 7.09, 46.45], [-6.09, 6.84, 45.32], [-5.86, 4.33, 44.56], [-1.94, 7.06, 44.72], [-0.36, 9.27, 43.91], [-0.89, 5.69, 42.65], [-5.24, 5.2, 42.23], [-0.43, 9.16, 40.99], [-0.27, 6.58, 40.22], [-6.94, 5.63, 40.23], [-2.77, 5.88, 39.46], [-5.94, 4.21, 38.2], [0.39, 7.5, 37.84], [-2.79, 5.83, 36.58], [-5.29, 5.14, 35.82], [-1.28, 7.97, 35.82], [0.22, 10.11, 35.05], [-0.28, 6.55, 33.79], [-1.97, 4.17, 33.43], [0.2, 10.06, 32.17], [0.37, 7.47, 31.41], [-6.31, 6.53, 31.41], [-2.14, 6.78, 30.65], [-5.3, 5.15, 29.38], [0.99, 8.48, 29.09], [-2.15, 6.65, 27.69], [-2.1, 3.95, 26.82], [-0.64, 8.88, 27.0], [-7.25, 5.44, 26.22], [0.47, 7.71, 24.92], [-2.58, 8.98, 46.45], [-0.74, 3.06, 45.32], [-0.51, 0.56, 44.56], [3.41, 3.28, 44.72], [4.98, 5.49, 43.91], [-3.56, 7.58, 42.65], [0.1, 1.42, 42.23], [4.91, 5.38, 40.99], [-2.94, 8.47, 40.22], [-1.6, 1.86, 40.23], [2.57, 2.1, 39.46], [-0.6, 0.43, 38.2], [-2.28, 9.39, 37.84], [2.56, 2.05, 36.58], [0.05, 1.36, 35.82], [4.06, 4.19, 35.82], [5.56, 6.33, 35.05], [-2.95, 8.44, 33.79], [-4.64, 6.06, 33.43], [5.55, 6.28, 32.17], [-2.3, 9.36, 31.41], [-0.97, 2.75, 31.41], [3.21, 3.0, 30.65], [0.05, 1.35, 29.42], [6.46, 4.59, 29.09], [3.21, 2.93, 27.75], [-4.69, 6.03, 26.92], [4.97, 4.84, 27.03], [-1.76, 1.43, 26.42], [-2.55, 8.74, 25.16]], "largest_force_eV_per_A": 0.065}, "notes_on_the_results": {"warnings": ["Alone, the slab of OsSb₂ has states deep in its gap, as a face that isn't fully reconstructed does. Its bare levels, the dipole and the work may therefore be far from a real surface's, and so may the line-up where the crystals hardly bond.", "The joined cell has next to no gap in r²SCAN, so the offsets depend on how the states there are filled."]}, "run_times": ["structure search with the learned potential PET-MAD and D3 (162 atoms): 272 s on 16 vCPUs (Intel Xeon).", "r²SCAN+rVV10 potentials and edges of a bulk crystal in our DFT code, 2 runs (2 to 6 atoms): 4 s each on 16 vCPUs (AMD EPYC).", "HSE06 band edges of a bulk crystal in our DFT code, 2 runs (2 to 6 atoms): 6 to 11 s each on 16 vCPUs (AMD EPYC).", "r²SCAN+rVV10 relaxation of a slab in our DFT code, 3 runs (72 to 162 atoms): 48 to 903 s each on 16 vCPUs (AMD EPYC, Intel Xeon).", "r²SCAN+rVV10 single point of a slab in our DFT code, 3 runs (72 to 162 atoms): 26 to 193 s each on 16 vCPUs (AMD EPYC, Intel Xeon)."]}